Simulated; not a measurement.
{"formula": "HfMnIn5", "space_group": "P4/mmm", "property": "magnetic ground state among collinear orders", "method": {"name": "r²SCAN", "program": "dft", "known_error": "On metals of V to Ni other than oxides and halides in our tests, it told rightly whether a magnet has a net moment or is an antiferromagnet in 82 of 96, made strong magnets' net moments 14% too large on average, and gave moments to 13 of 22 that have no magnetic order. Its competing phases and elements may have used any of our builds. Put on one zero, their energies agreed within 0.13 meV per atom in nine of ten, but about one magnetic run in fifty ended in another state."}, "notes": ["The moments are spins alone, and a site's is that within a sphere whose radius is about 0.4 of its atom's shortest bond.", "The values with spin–orbit coupling rest on a further run, with no atom moved and the spins started along c. All the others leave it out.", "Plain r²SCAN's moments in the antiferromagnetic metals that we tested were about right where the measured ones are large, but 1 to 2 μB too high where those are about 2 μB or less. Plain r²SCAN also gives moments, small or large, to many metals that have no magnetic order."], "caution": "Some of these results are doubtful; see the notes after them.", "values": {"magnetic_order": "antiferromagnetic", "kind_of_order_is_decided_in_this_method": true, "net_moment_μB_per_formula_unit": 0.0, "site_moments_μB": {"Mn": [3.51, -3.51]}, "with_spin_orbit": {"sizes_of_spin_moments_μB": {"Mn": 3.51}}, "without_it_on_the_same_k_points": {"sizes_of_spin_moments_μB": {"Mn": 3.51}}, "list_of_orders": [{"order": "the ground state's order (spins opposed in all of the Mn–Mn pairs at 4.61 Å and all at 7.29 Å)", "energy_meV_per_magnetic_atom": -113}, {"order": "spins opposed in all of the Mn–Mn pairs at 4.61 Å and none at 7.29 Å", "energy_meV_per_magnetic_atom": -87}, {"order": "spins opposed in half of the Mn–Mn pairs at 4.61 Å and none at 7.29 Å", "energy_meV_per_magnetic_atom": -48}, {"order": "parallel spins", "energy_meV_per_magnetic_atom": 0}]}, "structure": {"cell": {"a": 4.614, "c": 7.288}, "sites": [["Hf", "1a", 0, 0, 0], ["Mn", "1b", 0, 0, 0.5], ["In", "1c", 0.5, 0.5, 0], ["In", "4i", 0, 0.5, 0.2923]], "relaxed_in": "r²SCAN", "starting_structure": "a guess, made by putting other elements into a known structure and scaling its cell"}, "ground_state": {"method": "r²SCAN", "program": "dft", "energy_above_hull_meV_per_atom": 73}, "notes_on_the_results": {"notes": ["By their coarse meshes of k-points, the list's energies can be several meV off.", "Spins are opposed in all of the Mn–Mn pairs at 4.61 Å and in none at 6.52 Å. The spins form alternating (111) layers, 3.0 Å apart.", "This is the lowest state found from 11 collinear starts. The list's distances and energies, per Mn, are from rougher runs with fewer k-points, on one structure close to the final one. With the two compared states relaxed and with the full k-points, this state lies 71 meV per Mn below parallel spins. The list leaves out further states, from +26 up."]}}